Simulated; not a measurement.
{"material": "I4/m Nb₅Se₄(110) on C2/c BiVO₄(11-1)", "family": "metals on semiconductors and insulators", "design": {"substrate": "BiVO4", "film": "Nb5Se4", "fit": 1}, "method": "One abrupt interface between two stoichiometric slabs in vacuum, at 0 K, with the film strained to the substrate. Indices are on the axes of each space group's standard setting. Each crystal was relaxed beforehand in r²SCAN+rVV10 in VASP. The learned potential PET-MAD ranked its faces and endings, and with D3 chose the arrangement, and but for magnetic metals and some other magnets set the film's thinning and inner displacements and each slab's far face, which DFT holds as they are. r²SCAN+rVV10 in our DFT code (PAW, 480 eV, dipole correction) relaxed up to 6 Å on each side of the interface, and the same atoms of each slab alone, for up to three pairs of endings. The values are those of the pair with the highest work of separation less the cost of its two cuts, which is the potential's less what the bare slabs gain in DFT. Band edges are those of the unstrained bulk crystals in HSE06, plus any spin–orbit shift, lined up by the atoms' potentials in each slab's middle, and followed to the interface along any field there. The spin–orbit shifts of BiVO₄ are HSE06's own, on that build. They're how far the whole zone's edges move, against the mean potential, when the coupling is turned on.", "check_against_measurements": {"summary": "The barriers were compared with published measurements on 249 pairs, whatever face was measured and with a pair's two barriers related by its measured gap, and were 0.45 eV off for electrons and 0.53 for holes (root mean square), with the largest misses on wide gaps. Their differences between two substrates under one metal beat predicting none, though for electrons only narrowly without the gaps of over 5 eV, but those between two metals on one substrate didn't: they were 0.44 eV off against 0.38, though 70% of those measured at 0.2 eV or more had the right sign. The works were compared with those of 62 pairs, mostly from liquid drops on ceramics or glass and then raised by 28% (the median by which the solid metals' calculated surface energies exceed their liquids' measured surface tensions), and were 0.76 J/m² too high on average, most of all on nitrides, SiC and diamond, and their differences were worse than predicting none (1.04 against 0.54 J/m²). The dipole is unchecked. Where two metals' barriers were calculated to differ by 0.65 eV or more, the measured difference was typically a third of that, so a ranking of metals is the calculation's, and may not hold in real contacts. The 25 electron barriers that were calculated at 0.6 eV or less, with 1.5 eV or more for holes, were 0.5 eV too low on average. About a fifth of the library was added after this comparison: most of its magnets, ordered alloys and semimetals, every crystal of over 24 atoms, and those with Pr, Nd or a noble gas. Eleven electron barriers with those metals, seven of them Cr's, were then 0.77 eV off, or 0.43 without Cr on BN, which was 2.2 eV too low. Three more were stopped unfinished.", "properties": {"electron barrier": {"bar": "missed, with an error in a change of substrate of 0.63 eV, against a bar of 0.40 and 1.31 for predicting no change", "least_change_taken_as_resolved": "0.65 eV"}, "hole barrier": {"bar": "missed, with an error in a change of substrate of 0.80 eV, against a bar of 0.40 and 1.71 for predicting no change", "least_change_taken_as_resolved": "0.8 eV"}}, "failed": {"a barrier's change between two metals on one substrate": "an error of 0.44 eV, against a bar of 0.40 and 0.38 for predicting no change", "work of separation": "an error in a change of 1.04 J/m², against a bar of 0.45 and 0.54 for predicting no change"}}, "known_limit": "Against measurements of liquid metals on crystals with a gap, this method's works of separation did worse than predicting no change. They are those of ideal, clean faces, and can be many times the measured ones, above all on diamond, SiC and nitrides. Our DFT code often warns that a k-mesh, which is shifted off Γ, lacks the crystal's symmetry. For 107 bulk crystals with that warning, the HSE06 gaps were within 0.1 eV of VASP's. Its effect on the slabs is untested.", "warnings": ["Nothing tests how far the two crystals would react in time, or whether this interface could be grown. Other faces, endings or oxygen contents can give very different values."], "caution": "Some of these results are doubtful; see the notes after them.", "substrate": {"formula": "BiVO4", "space_group": "C2/c", "lattice_lengths_A": [7.231, 11.564, 5.11], "face": "(11-1)", "cells_in_the_ending": 1, "outer_planes_before_relaxing": "BiO, O at 0.4 Å, O at 0.8 Å, VO at 1.3 Å", "on_the_relaxed_bare_face": "each element's outermost atom lies at a depth of 0.0 Å for O, 0.2 Å for Bi and 1.1 Å for V", "hse06_gap_eV": 3.01, "r2scan_rvv10_gap_without_spin_orbit_coupling_eV": 2.34, "spin_orbit_coupling_included": true, "bare_ionisation_energy_eV": 6.56, "bare_electron_affinity_eV": 3.55}, "film": {"formula": "Nb5Se4", "space_group": "I4/m", "lattice_lengths_A": [9.904, 9.904, 3.444], "face": "(110)", "cells_in_the_ending": 1, "outer_planes_before_relaxing": "NbSe, Se at 0.8 Å, Nb at 1.9 Å, Nb at 2.4 Å", "on_the_relaxed_bare_face": "each element's outermost atom lies at a depth of 0.0 Å for Se and 0.5 Å for Nb", "note": "The lattice lengths are the unstrained crystal's, and the bare levels the strained film's.", "bare_work_function_eV": 3.77}, "fit": "4 cells of Nb₅Se₄(110) on 3 of BiVO₄(11-1), with [001] along [112], in 97.1 Å² and 216 atoms; the film is strained by +4.4% and −3.6% in the plane and −0.1% along its normal", "values": {"electron_barrier_eV": 0.54, "hole_barrier_eV": 2.47, "work_of_separation_J_per_m2": 0.67, "shortest_distance_across_A": 2.03, "interface_dipole_eV": -0.32}, "standard_errors": {}, "definitions": {"electron_barrier_eV": "The substrate's conduction edge less the Fermi level.", "hole_barrier_eV": "The Fermi level less the substrate's valence edge.", "work_of_separation_J_per_m2": "The energy to part the interface into two relaxed slabs, with the film still strained.", "shortest_distance_across_A": "The shortest distance between an atom of the substrate and one of the film.", "interface_dipole_eV": "How far joining raises the film's levels against the substrate's, from where a common vacuum level puts them."}, "search": ["the learned potential PET-MAD, with D3's dispersion, relaxed 32 placings, and has a work of separation of 0.88 J/m² for this one", "BiVO₄ ends, before relaxing and in one cell of its face, in BiO, O at 0.4 Å, O at 0.8 Å, VO at 1.3 Å", "Nb₅Se₄ ends, before relaxing and in one cell of its face, in NbSe, Se at 0.8 Å, Nb at 1.9 Å, Nb at 2.4 Å"], "other_endings": [], "bonding": "shortest distance across 2.03 Å (Nb–O, the film's atom first); contacts within 1.17 times their covalent radii and 0.7 Å of both atoms' shortest: Nb–O 2.1 per nm² at 2.03–2.10 Å, Nb–Bi 1.0 per nm² at 2.95 Å, Se–Bi 1.0 per nm² at 3.13 Å", "structure": {"cell_A": [[-2.56, 6.322, 0.0], [-12.793, -6.322, 0.0], [0.0, 0.0, 44.8]], "symbols": "Bi O O O V O O V O O O Bi Bi O O O V O O V O O O Bi Bi O O O V O O V O O O Bi Bi O O O V O O V O O O Bi Bi O O O V O O V O O O Bi Bi O O O V O O V O O O Bi Bi O O O V O O V O O O Bi Bi O O O V O O V O O O Bi Bi O O O V O O V O O O Bi Bi O O O V O O V O O O Bi Bi O O O V O O V O O O Bi Bi O O O V O O V O O O Bi Se Nb Se Nb Nb Nb Se Nb Se Se Nb Se Nb Nb Nb Se Nb Se Se Nb Se Nb Nb Nb Se Nb Se Se Nb Se Nb Nb Nb Se Nb Se Se Nb Se Nb Nb Nb Se Nb Se Se Nb Se Nb Nb Nb Se Nb Se Se Nb Se Nb Nb Nb Se Nb Se Se Nb Se Nb Nb Nb Se Nb Se", "substrate_atoms": 144, "positions_from_the_learned_potential_A": [[-5.15, 0.01, 6.92], [-4.27, 4.45, 6.7], [-5.75, 2.17, 7.1], [-8.4, 1.11, 7.56], [-5.23, 3.64, 7.77], [-4.09, -1.64, 8.06], [-1.12, -0.08, 8.77], [-7.65, 0.97, 9.06], [-4.41, 3.41, 9.31], [-6.98, 2.37, 9.83], [-8.83, 0.37, 10.09], [-5.16, -1.75, 10.16], [-5.14, 2.01, 11.39], [-1.31, -0.1, 11.53], [-5.84, 4.28, 11.74], [-8.4, 3.33, 12.16], [-2.56, -0.69, 12.54], [-8.94, 0.44, 12.82], [-6.4, 1.87, 13.42], [-7.67, 3.01, 13.7], [-4.39, 5.31, 14.08], [-4.39, -1.96, 14.5], [-8.94, 2.45, 14.73], [-5.11, 0.35, 14.88], [-5.12, 4.03, 16.04], [-6.4, 1.93, 16.19], [-8.4, 0.02, 16.42], [-3.28, 5.39, 16.84], [-7.67, 1.38, 17.22], [-8.95, 2.51, 17.5], [-6.4, 3.94, 18.1], [-5.12, -1.25, 18.38], [-6.95, 1.05, 18.76], [-9.56, 0.12, 19.18], [-3.78, 4.48, 19.42], [-5.07, 2.42, 19.49], [-2.52, -0.18, 20.72], [-6.48, 4.04, 20.85], [-8.39, 2.04, 21.05], [-5.83, 0.99, 21.52], [-7.75, 3.45, 21.79], [-3.92, 4.55, 22.25], [-3.6, -0.26, 22.81], [-5.03, 0.76, 23.04], [-7.09, 3.22, 23.34], [-4.6, 2.2, 23.86], [-6.02, -0.13, 24.03], [-5.27, 4.29, 23.96], [-0.03, 0.01, 6.92], [-11.94, -1.87, 6.7], [-13.42, -4.15, 7.1], [-3.29, 1.11, 7.56], [-12.9, -2.68, 7.77], [-14.33, -1.64, 8.06], [-11.36, -0.08, 8.77], [-2.53, 0.97, 9.06], [-12.09, -2.91, 9.31], [-1.86, 2.37, 9.83], [-3.72, 0.37, 10.09], [-2.6, 4.57, 10.16], [-12.81, -4.31, 11.39], [-11.55, -0.1, 11.53], [-13.51, -2.04, 11.74], [-3.28, 3.33, 12.16], [-12.79, -0.69, 12.54], [-3.83, 0.44, 12.82], [-1.28, 1.87, 13.42], [-2.56, 3.01, 13.7], [-12.07, -1.01, 14.08], [-1.83, 4.36, 14.5], [-3.83, 2.45, 14.73], [-12.79, -5.97, 14.88], [-12.79, -2.29, 16.04], [-1.29, 1.93, 16.19], [-3.28, 0.02, 16.42], [-10.96, -0.93, 16.84], [-2.56, 1.38, 17.22], [-3.83, 2.51, 17.5], [-14.08, -2.38, 18.1], [-2.56, 5.07, 18.38], [-1.83, 1.05, 18.76], [-4.42, 0.12, 19.15], [-11.54, -1.82, 19.34], [-12.78, -3.87, 19.48], [-12.78, -0.12, 20.65], [-14.11, -2.36, 21.02], [-3.3, 2.05, 21.18], [-0.79, 1.0, 21.7], [-2.59, 3.41, 21.99], [-11.52, -1.78, 22.04], [-13.95, -0.3, 22.84], [-12.74, -5.55, 23.18], [-1.94, 3.2, 23.57], [-12.04, -4.1, 23.59], [-0.88, 0.23, 24.58], [-12.75, -1.92, 23.84], [-10.27, 0.01, 6.92], [-6.83, -1.87, 6.7], [-10.86, 2.17, 7.1], [-10.96, -5.21, 7.56], [-7.78, -2.68, 7.77], [-9.21, -1.64, 8.06], [-6.24, -0.08, 8.77], [-12.77, 0.97, 9.06], [-6.97, -2.91, 9.31], [-9.54, -3.95, 9.83], [-13.95, 0.37, 10.09], [-10.27, -1.75, 10.16], [-10.25, 2.01, 11.39], [-6.43, -0.1, 11.53], [-8.4, -2.04, 11.74], [-10.95, -2.99, 12.16], [-7.67, -0.69, 12.54], [-14.06, 0.44, 12.82], [-11.52, 1.87, 13.42], [-10.23, -3.32, 13.7], [-6.95, -1.01, 14.08], [-9.51, -1.96, 14.5], [-11.5, -3.87, 14.73], [-10.23, 0.35, 14.88], [-7.67, -2.29, 16.04], [-8.96, -4.39, 16.19], [-13.52, 0.02, 16.42], [-5.84, -0.93, 16.84], [-10.23, -4.95, 17.22], [-11.5, -3.82, 17.5], [-8.96, -2.38, 18.1], [-10.23, -1.25, 18.38], [-12.07, 1.05, 18.76], [-14.64, 0.1, 19.22], [-6.38, -1.83, 19.42], [-10.22, 2.48, 19.44], [-7.67, -0.14, 20.64], [-9.05, -2.29, 20.8], [-10.93, -4.28, 20.99], [-10.96, 1.15, 21.87], [-10.22, -2.92, 21.82], [-6.65, -1.91, 22.11], [-8.77, -0.18, 22.9], [-10.2, 0.77, 23.34], [-9.45, -3.04, 23.35], [-9.64, 2.04, 24.5], [-11.19, -0.19, 24.26], [-7.75, -1.8, 23.95], [-8.68, -1.59, 38.1], [-13.24, -3.95, 37.65], [-10.77, -4.74, 37.48], [-8.84, -3.58, 36.18], [-0.39, 0.53, 35.67], [-11.69, -3.24, 35.36], [-9.61, -2.02, 34.14], [-7.17, -2.81, 33.5], [-11.67, -5.11, 33.37], [-8.18, -3.28, 31.14], [-12.68, -5.58, 31.02], [-11.53, -3.21, 30.36], [-9.43, -1.96, 29.23], [-2.27, 5.26, 28.78], [-11.0, -4.93, 28.38], [-9.06, -3.67, 27.18], [-7.82, -1.35, 26.86], [-12.32, -3.56, 26.54], [-2.92, 3.15, 38.1], [-7.48, 0.79, 37.65], [-5.02, 0.01, 37.48], [-3.09, 1.16, 36.18], [-7.43, -1.05, 35.67], [-5.94, 1.5, 35.36], [-3.85, 2.72, 34.14], [-1.41, 1.93, 33.5], [-5.91, -0.37, 33.37], [-2.42, 1.46, 31.14], [-6.92, -0.84, 31.02], [-5.77, 1.52, 30.42], [-3.67, 2.67, 29.16], [-6.67, -2.65, 28.83], [-5.31, -0.03, 28.34], [-3.36, 1.03, 27.01], [-2.07, 3.29, 26.75], [-6.75, 1.14, 26.45], [-9.96, 1.57, 38.1], [-14.52, -0.79, 37.65], [-12.05, -1.57, 37.48], [-10.12, -0.42, 36.18], [-1.67, 3.69, 35.67], [-12.97, -0.08, 35.36], [-10.89, 1.14, 34.14], [-8.45, 0.35, 33.5], [-12.95, -1.95, 33.37], [-9.46, -0.12, 31.14], [-13.96, -2.42, 31.02], [-12.8, -0.05, 30.47], [-10.75, 1.13, 29.23], [-0.91, 2.16, 28.85], [-12.3, -1.53, 28.37], [-10.24, -0.42, 27.12], [-9.21, 2.05, 26.52], [-13.72, -0.47, 26.46], [-1.64, -0.01, 38.1], [-6.2, -2.37, 37.65], [-6.3, 3.17, 37.48], [-4.37, 4.32, 36.18], [-8.71, 2.11, 35.67], [-4.66, -1.66, 35.36], [-2.57, -0.44, 34.14], [-2.69, 5.09, 33.5], [-7.19, 2.79, 33.37], [-3.7, 4.62, 31.14], [-8.2, 2.32, 31.02], [-4.49, -1.62, 30.35], [-2.42, -0.35, 29.18], [-8.05, 0.59, 28.79], [-6.52, 3.03, 28.35], [-4.46, 4.28, 27.17], [-0.87, 0.46, 26.62], [-5.3, -1.99, 26.47]], "relaxed_positions_A": [[-5.15, 0.01, 6.92], [-4.27, 4.45, 6.7], [-5.75, 2.17, 7.1], [-8.4, 1.11, 7.56], [-5.23, 3.64, 7.77], [-4.09, -1.64, 8.06], [-1.12, -0.08, 8.77], [-7.65, 0.97, 9.06], [-4.41, 3.41, 9.31], [-6.98, 2.37, 9.83], [-8.83, 0.37, 10.09], [-5.16, -1.75, 10.16], [-5.14, 2.01, 11.39], [-1.31, -0.1, 11.53], [-5.84, 4.28, 11.74], [-8.4, 3.33, 12.16], [-2.56, -0.69, 12.54], [-8.94, 0.44, 12.82], [-6.4, 1.87, 13.42], [-7.67, 3.01, 13.7], [-4.39, 5.31, 14.08], [-4.39, -1.96, 14.5], [-8.94, 2.45, 14.73], [-5.11, 0.35, 14.88], [-5.12, 4.03, 16.04], [-6.4, 1.93, 16.19], [-8.4, 0.02, 16.42], [-3.28, 5.39, 16.84], [-7.67, 1.38, 17.22], [-8.95, 2.51, 17.5], [-6.4, 3.94, 18.1], [-5.12, -1.25, 18.38], [-6.95, 1.05, 18.76], [-9.56, 0.11, 19.18], [-3.77, 4.48, 19.42], [-5.06, 2.4, 19.56], [-2.52, -0.22, 20.76], [-6.27, 3.96, 20.83], [-8.46, 2.12, 21.05], [-5.9, 1.14, 21.53], [-7.63, 3.48, 21.77], [-3.91, 4.58, 22.28], [-3.62, -0.26, 22.82], [-5.05, 0.79, 23.05], [-7.08, 3.28, 23.39], [-4.59, 2.22, 23.85], [-6.07, -0.04, 24.03], [-5.28, 4.33, 24.01], [-0.03, 0.01, 6.92], [-11.94, -1.87, 6.7], [-13.42, -4.15, 7.1], [-3.29, 1.11, 7.56], [-12.9, -2.68, 7.77], [-14.33, -1.64, 8.06], [-11.36, -0.08, 8.77], [-2.53, 0.97, 9.06], [-12.09, -2.91, 9.31], [-1.86, 2.37, 9.83], [-3.72, 0.37, 10.09], [-2.6, 4.57, 10.16], [-12.81, -4.31, 11.39], [-11.55, -0.1, 11.53], [-13.51, -2.04, 11.74], [-3.28, 3.33, 12.16], [-12.79, -0.69, 12.54], [-3.83, 0.44, 12.82], [-1.28, 1.87, 13.42], [-2.56, 3.01, 13.7], [-12.07, -1.01, 14.08], [-1.83, 4.36, 14.5], [-3.83, 2.45, 14.73], [-12.79, -5.97, 14.88], [-12.79, -2.29, 16.04], [-1.29, 1.93, 16.19], [-3.28, 0.02, 16.42], [-10.96, -0.93, 16.84], [-2.56, 1.38, 17.22], [-3.83, 2.51, 17.5], [-14.08, -2.38, 18.1], [-2.56, 5.07, 18.38], [-1.83, 1.05, 18.76], [-4.43, 0.08, 19.2], [-11.5, -1.84, 19.37], [-12.78, -3.88, 19.54], [-12.76, -0.13, 20.7], [-14.12, -2.37, 20.99], [-3.31, 2.06, 21.19], [-0.78, 0.98, 21.7], [-2.59, 3.41, 22.0], [-11.55, -1.82, 22.05], [-13.94, -0.33, 22.86], [-12.75, -5.59, 23.2], [-1.93, 3.18, 23.54], [-12.07, -4.14, 23.6], [-0.9, 0.2, 24.59], [-12.73, -1.93, 23.89], [-10.27, 0.01, 6.92], [-6.83, -1.87, 6.7], [-10.86, 2.17, 7.1], [-10.96, -5.21, 7.56], [-7.78, -2.68, 7.77], [-9.21, -1.64, 8.06], [-6.24, -0.08, 8.77], [-12.77, 0.97, 9.06], [-6.97, -2.91, 9.31], [-9.54, -3.95, 9.83], [-13.95, 0.37, 10.09], [-10.27, -1.75, 10.16], [-10.25, 2.01, 11.39], [-6.43, -0.1, 11.53], [-8.4, -2.04, 11.74], [-10.95, -2.99, 12.16], [-7.67, -0.69, 12.54], [-14.06, 0.44, 12.82], [-11.52, 1.87, 13.42], [-10.23, -3.32, 13.7], [-6.95, -1.01, 14.08], [-9.51, -1.96, 14.5], [-11.5, -3.87, 14.73], [-10.23, 0.35, 14.88], [-7.67, -2.29, 16.04], [-8.96, -4.39, 16.19], [-13.52, 0.02, 16.42], [-5.84, -0.93, 16.84], [-10.23, -4.95, 17.22], [-11.5, -3.82, 17.5], [-8.96, -2.38, 18.1], [-10.23, -1.25, 18.38], [-12.07, 1.05, 18.76], [-14.64, 0.1, 19.19], [-6.42, -1.83, 19.32], [-10.2, 2.5, 19.52], [-7.65, -0.09, 20.73], [-8.95, -2.35, 20.96], [-10.93, -4.3, 21.0], [-11.02, 1.1, 21.89], [-10.23, -2.96, 21.9], [-6.17, -1.6, 21.85], [-8.78, -0.2, 22.93], [-10.21, 0.71, 23.35], [-9.61, -3.1, 23.47], [-9.68, 1.96, 24.55], [-11.18, -0.25, 24.29], [-7.73, -1.95, 23.98], [-8.65, -1.56, 38.19], [-13.21, -3.92, 37.75], [-10.75, -4.7, 37.58], [-8.82, -3.54, 36.28], [-0.37, 0.56, 35.76], [-11.67, -3.2, 35.46], [-9.59, -1.98, 34.23], [-7.15, -2.77, 33.6], [-11.65, -5.07, 33.46], [-8.15, -3.24, 31.23], [-12.65, -5.54, 31.11], [-11.5, -3.16, 30.4], [-9.39, -1.98, 29.28], [-2.26, 5.31, 28.87], [-11.02, -4.92, 28.42], [-9.11, -3.68, 27.21], [-7.79, -1.41, 26.87], [-12.32, -3.54, 26.55], [-2.9, 3.18, 38.19], [-7.46, 0.83, 37.75], [-4.99, 0.04, 37.58], [-3.06, 1.2, 36.28], [-7.4, -1.02, 35.76], [-5.91, 1.54, 35.46], [-3.83, 2.76, 34.23], [-1.39, 1.97, 33.6], [-5.89, -0.33, 33.46], [-2.4, 1.5, 31.23], [-6.9, -0.8, 31.11], [-5.77, 1.55, 30.42], [-3.62, 2.66, 29.22], [-6.64, -2.57, 28.93], [-5.33, -0.03, 28.35], [-3.39, 1.03, 27.0], [-2.06, 3.28, 26.84], [-6.85, 1.13, 26.48], [-9.93, 1.6, 38.19], [-14.49, -0.76, 37.75], [-12.03, -1.54, 37.58], [-10.1, -0.38, 36.28], [-1.65, 3.72, 35.76], [-12.95, -0.04, 35.46], [-10.87, 1.18, 34.23], [-8.43, 0.39, 33.6], [-12.93, -1.91, 33.46], [-9.43, -0.08, 31.23], [-13.93, -2.38, 31.11], [-12.77, 0.01, 30.5], [-10.73, 1.25, 29.32], [-0.88, 2.2, 28.93], [-12.31, -1.52, 28.43], [-10.19, -0.37, 27.22], [-9.25, 2.21, 26.51], [-13.78, -0.5, 26.5], [-1.62, 0.02, 38.19], [-6.18, -2.34, 37.75], [-6.27, 3.2, 37.58], [-4.34, 4.36, 36.28], [-8.68, 2.14, 35.76], [-4.63, -1.62, 35.46], [-2.55, -0.4, 34.23], [-2.67, 5.13, 33.6], [-7.17, 2.83, 33.46], [-3.68, 4.66, 31.23], [-8.18, 2.36, 31.11], [-4.46, -1.56, 30.37], [-2.42, -0.25, 29.24], [-8.04, 0.61, 28.88], [-6.53, 3.07, 28.37], [-4.46, 4.31, 27.26], [-0.88, 0.52, 26.66], [-5.22, -1.93, 26.44]], "largest_force_eV_per_A": 0.062}, "notes_on_the_results": {"warnings": ["The comparison with measurements had no search of the whole zone, and took every spin–orbit shift from r²SCAN, so it doesn't test how the edges of BiVO₄ are found here."]}, "run_times": ["structure search with the learned potential PET-MAD and D3 (216 atoms): 1,811 s on 16 vCPUs (AMD EPYC).", "r²SCAN+rVV10 potentials and edges of a bulk crystal in our DFT code (12 atoms): 7 s on 16 vCPUs (AMD EPYC).", "HSE06 band edges of a bulk crystal in our DFT code (12 atoms): 14 s on 16 vCPUs (AMD EPYC).", "r²SCAN+rVV10 relaxation of a slab in our DFT code, 3 runs (72 to 216 atoms): 126 to 3,300 s each on 16 vCPUs (AMD EPYC).", "r²SCAN+rVV10 single point of a slab in our DFT code (216 atoms): 377 s on 60 vCPUs (AMD EPYC).", "r²SCAN+rVV10 single point of a slab in our DFT code, 2 runs (72 to 144 atoms): 61 to 169 s each on 16 vCPUs (AMD EPYC).", "HSE06 band edges of BiVO₄, at listed points and over the zone, in our DFT code (12 atoms): 19 s on 16 vCPUs (AMD EPYC).", "HSE06 band edges of BiVO₄ over the zone, without and with spin–orbit coupling, each started from r²SCAN, in our DFT code (12 atoms): 292 s on 16 vCPUs (Intel Xeon)."]}